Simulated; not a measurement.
{"material": "P4₂/mnm TaO₂(110) on Fm-3m MgS(100)", "family": "metals on semiconductors and insulators", "design": {"substrate": "MgS", "film": "TaO2", "fit": 1}, "method": "One abrupt interface between two stoichiometric slabs in vacuum, at 0 K, with the film strained to the substrate. Indices are on the axes of each space group's standard setting. Each crystal was relaxed beforehand in r²SCAN+rVV10 in VASP. The learned potential PET-MAD ranked its faces and endings, and with D3 chose the arrangement, and but for magnetic metals and some other magnets set the film's thinning and inner displacements and each slab's far face, which DFT holds as they are. r²SCAN+rVV10 in our DFT code (PAW, 480 eV, dipole correction) relaxed up to 6 Å on each side of the interface, and the same atoms of each slab alone, for up to three pairs of endings. The values are those of the pair with the highest work of separation less the cost of its two cuts, which is the potential's less what the bare slabs gain in DFT. Band edges are those of the unstrained bulk crystals in HSE06, plus any spin–orbit shift from r²SCAN in VASP, lined up by the atoms' potentials in each slab's middle, and followed to the interface along any field there.", "check_against_measurements": {"summary": "The barriers were compared with published measurements on 249 pairs, whatever face was measured and with a pair's two barriers related by its measured gap, and were 0.45 eV off for electrons and 0.53 for holes (root mean square), with the largest misses on wide gaps. Their differences between two substrates under one metal beat predicting none, though for electrons only narrowly without the gaps of over 5 eV, but those between two metals on one substrate didn't: they were 0.44 eV off against 0.38, though 70% of those measured at 0.2 eV or more had the right sign. The works were compared with those of 62 pairs, mostly from liquid drops on ceramics or glass and then raised by 28% (the median by which the solid metals' calculated surface energies exceed their liquids' measured surface tensions), and were 0.76 J/m² too high on average, most of all on nitrides, SiC and diamond, and their differences were worse than predicting none (1.04 against 0.54 J/m²). The dipole is unchecked. Where two metals' barriers were calculated to differ by 0.65 eV or more, the measured difference was typically a third of that, so a ranking of metals is the calculation's, and may not hold in real contacts. The 25 electron barriers that were calculated at 0.6 eV or less, with 1.5 eV or more for holes, were 0.5 eV too low on average. About a fifth of the library was added after this comparison: most of its magnets, ordered alloys and semimetals, every crystal of over 24 atoms, and those with Pr, Nd or a noble gas. Eleven electron barriers with those metals, seven of them Cr's, were then 0.77 eV off, or 0.43 without Cr on BN, which was 2.2 eV too low. Three more were stopped unfinished.", "properties": {"electron barrier": {"bar": "missed, with an error in a change of substrate of 0.63 eV, against a bar of 0.40 and 1.31 for predicting no change", "least_change_taken_as_resolved": "0.65 eV"}, "hole barrier": {"bar": "missed, with an error in a change of substrate of 0.80 eV, against a bar of 0.40 and 1.71 for predicting no change", "least_change_taken_as_resolved": "0.8 eV"}}, "failed": {"a barrier's change between two metals on one substrate": "an error of 0.44 eV, against a bar of 0.40 and 0.38 for predicting no change", "work of separation": "an error in a change of 1.04 J/m², against a bar of 0.45 and 0.54 for predicting no change"}}, "known_limit": "Against measurements of liquid metals on crystals with a gap, this method's works of separation did worse than predicting no change. They are those of ideal, clean faces, and can be many times the measured ones, above all on diamond, SiC and nitrides. Our DFT code often warns that a k-mesh, which is shifted off Γ, lacks the crystal's symmetry. For 107 bulk crystals with that warning, the HSE06 gaps were within 0.1 eV of VASP's. Its effect on the slabs is untested.", "warnings": ["Nothing tests how far the two crystals would react in time, or whether this interface could be grown. Other faces, endings or oxygen contents can give very different values."], "substrate": {"formula": "MgS", "space_group": "Fm-3m", "lattice_lengths_A": [5.18, 5.18, 5.18], "face": "(100)", "cells_in_the_ending": 1, "outer_planes_before_relaxing": "MgS, MgS at 2.6 Å", "on_the_relaxed_bare_face": "each element's outermost atom lies at a depth of 0.0 Å for S and 0.2 Å for Mg", "hse06_gap_eV": 3.83, "r2scan_rvv10_gap_without_spin_orbit_coupling_eV": 3.46, "spin_orbit_coupling_included": false, "bare_ionisation_energy_eV": 6.0, "bare_electron_affinity_eV": 2.16}, "film": {"formula": "TaO2", "space_group": "P4_2/mnm", "lattice_lengths_A": [4.948, 4.948, 2.853], "face": "(110)", "cells_in_the_ending": 1, "outer_planes_before_relaxing": "O, Ta₂O₂ at 1.5 Å", "on_the_relaxed_bare_face": "each element's outermost atom lies at a depth of 0.0 Å for O and 1.3 Å for Ta", "note": "The lattice lengths are the unstrained crystal's, and the bare levels the strained film's.", "bare_work_function_eV": 4.44}, "fit": "4 cells of TaO₂(110) on 6 of MgS(100), with [1-10] along [011], in 80.5 Å² and 180 atoms; the film is strained by +4.7% and −3.7% in the plane and +0.7% along its normal", "values": {"electron_barrier_eV": 1.16, "hole_barrier_eV": 2.67, "work_of_separation_J_per_m2": 0.84, "shortest_distance_across_A": 1.97, "interface_dipole_eV": 1.11}, "standard_errors": {}, "definitions": {"electron_barrier_eV": "The substrate's conduction edge less the Fermi level.", "hole_barrier_eV": "The Fermi level less the substrate's valence edge.", "work_of_separation_J_per_m2": "The energy to part the interface into two relaxed slabs, with the film still strained.", "shortest_distance_across_A": "The shortest distance between an atom of the substrate and one of the film.", "interface_dipole_eV": "How far joining raises the film's levels against the substrate's, from where a common vacuum level puts them."}, "search": ["the learned potential PET-MAD, with D3's dispersion, relaxed 32 placings, and has a work of separation of 1.00 J/m² for this one", "MgS ends, before relaxing and in one cell of its face, in MgS, MgS at 2.6 Å", "TaO₂ ends, before relaxing and in one cell of its face, in O, Ta₂O₂ at 1.5 Å"], "other_endings": [], "bonding": "shortest distance across 1.97 Å (O–Mg, the film's atom first); contacts within 1.17 times their covalent radii and 0.7 Å of both atoms' shortest: O–Mg 5.0 per nm² at 1.97–2.08 Å, Ta–S 5.0 per nm² at 2.78–2.86 Å", "structure": {"cell_A": [[7.326, 0.0, 0.0], [0.0, 10.989, 0.0], [0.0, 0.0, 44.8]], "symbols": "Mg S Mg S Mg S Mg S Mg S Mg S Mg S Mg S Mg S Mg S Mg S Mg S Mg S Mg S Mg S Mg S Mg S Mg S Mg S Mg S Mg S Mg S Mg S Mg S Mg S Mg S Mg S Mg S Mg S Mg S Mg S Mg S Mg S Mg S Mg S Mg S Mg S Mg S Mg S Mg S Mg S Mg S O Ta Ta O O O O Ta Ta O O O O Ta Ta O O O O Ta Ta O O O O Ta Ta O O O O Ta Ta O O O O Ta Ta O O O O Ta Ta O O O O Ta Ta O O O O Ta Ta O O O O Ta Ta O O O O Ta Ta O O O O Ta Ta O O O O Ta Ta O O O O Ta Ta O O O O Ta Ta O O O", "substrate_atoms": 84, "positions_from_the_learned_potential_A": [[3.66, 3.66, 7.01], [1.83, 1.83, 6.82], [1.83, 1.83, 9.43], [7.33, 3.66, 9.51], [0.0, 0.0, 12.08], [1.83, 1.83, 12.08], [1.83, 1.83, 14.67], [3.66, 0.0, 14.67], [0.0, 0.0, 17.26], [1.83, 1.83, 17.26], [1.83, 1.83, 19.81], [7.23, 0.01, 20.0], [0.19, 0.02, 22.65], [1.87, 1.84, 22.21], [3.66, 7.32, 7.01], [1.83, 5.49, 6.82], [1.83, 5.49, 9.43], [7.33, 7.32, 9.51], [0.0, 3.66, 12.08], [1.83, 5.49, 12.08], [1.83, 5.49, 14.67], [3.66, 3.66, 14.67], [0.0, 3.66, 17.26], [1.83, 5.49, 17.26], [1.79, 5.53, 19.85], [7.23, 3.66, 20.0], [0.19, 3.66, 22.66], [1.84, 5.53, 22.29], [3.66, 10.99, 7.01], [1.83, 9.15, 6.82], [1.83, 9.16, 9.43], [7.33, 10.99, 9.51], [0.0, 7.33, 12.08], [1.83, 9.16, 12.08], [1.83, 9.16, 14.67], [3.66, 7.33, 14.67], [0.0, 7.33, 17.26], [1.83, 9.16, 17.26], [1.79, 9.13, 19.85], [7.27, 7.33, 19.88], [0.15, 7.33, 23.26], [1.84, 9.13, 22.29], [7.32, 3.66, 7.01], [5.49, 1.83, 6.82], [5.49, 1.83, 9.43], [3.66, 3.66, 9.51], [3.66, 0.0, 12.08], [5.49, 1.83, 12.08], [5.49, 1.83, 14.67], [7.33, 0.0, 14.67], [3.66, 0.0, 17.26], [5.49, 1.83, 17.26], [5.49, 1.83, 19.7], [3.75, 10.97, 19.9], [3.53, 10.97, 22.44], [5.14, 1.8, 23.52], [7.32, 7.32, 7.01], [5.49, 5.49, 6.82], [5.49, 5.49, 9.43], [3.66, 7.32, 9.51], [3.66, 3.66, 12.08], [5.49, 5.49, 12.08], [5.49, 5.49, 14.67], [7.33, 3.66, 14.67], [3.66, 3.66, 17.26], [5.49, 5.49, 17.26], [5.54, 5.52, 19.71], [3.75, 3.68, 19.9], [3.54, 3.69, 22.43], [5.3, 5.49, 23.3], [7.32, 10.99, 7.01], [5.49, 9.15, 6.82], [5.49, 9.16, 9.43], [3.66, 10.99, 9.51], [3.66, 7.33, 12.08], [5.49, 9.16, 12.08], [5.49, 9.16, 14.67], [7.33, 7.33, 14.67], [3.66, 7.33, 17.26], [5.49, 9.16, 17.26], [5.53, 9.14, 19.72], [3.76, 7.33, 19.9], [3.61, 7.32, 22.4], [5.31, 9.11, 23.29], [4.69, 3.2, 37.98], [1.07, 3.19, 36.37], [4.76, 4.57, 36.67], [6.89, 4.57, 36.79], [2.56, 4.56, 36.76], [4.71, 3.2, 35.16], [1.0, 3.2, 34.54], [4.68, 3.2, 33.01], [1.02, 4.57, 32.95], [3.08, 4.57, 33.07], [6.28, 4.57, 33.05], [1.02, 3.2, 31.46], [4.68, 3.2, 30.99], [0.99, 3.15, 29.46], [4.62, 4.56, 29.44], [6.76, 4.58, 29.42], [2.58, 4.58, 29.49], [4.59, 3.19, 27.89], [1.16, 3.21, 27.5], [4.8, 3.11, 25.96], [1.12, 4.46, 25.97], [3.18, 4.56, 25.78], [6.37, 4.52, 26.15], [0.75, 3.28, 24.5], [4.69, 5.94, 37.98], [1.07, 5.94, 36.37], [4.76, 7.32, 36.67], [6.89, 7.31, 36.79], [2.56, 7.31, 36.76], [4.71, 5.94, 35.16], [1.0, 5.95, 34.54], [4.68, 5.95, 33.01], [1.02, 7.32, 32.95], [3.08, 7.32, 33.07], [6.28, 7.32, 33.05], [1.02, 5.95, 31.46], [4.68, 5.95, 30.99], [1.0, 5.99, 29.47], [4.65, 7.35, 29.4], [6.71, 7.31, 29.39], [2.62, 7.32, 29.45], [4.61, 5.93, 27.85], [1.18, 5.96, 27.43], [4.86, 5.76, 25.88], [1.61, 7.32, 26.08], [3.47, 7.32, 25.61], [6.02, 7.32, 25.87], [0.89, 6.08, 24.84], [4.69, 8.69, 37.98], [1.07, 8.68, 36.37], [4.76, 10.06, 36.67], [6.89, 10.06, 36.79], [2.56, 10.06, 36.76], [4.71, 8.69, 35.16], [1.0, 8.69, 34.54], [4.68, 8.69, 33.01], [1.02, 10.07, 32.95], [3.08, 10.06, 33.07], [6.28, 10.06, 33.05], [1.02, 8.69, 31.46], [4.68, 8.69, 30.99], [1.0, 8.65, 29.47], [4.62, 10.02, 29.45], [6.76, 10.05, 29.42], [2.58, 10.05, 29.49], [4.6, 8.71, 27.82], [1.18, 8.68, 27.43], [4.86, 8.88, 25.84], [1.11, 10.19, 25.97], [3.18, 10.08, 25.78], [6.37, 10.12, 26.15], [0.89, 8.56, 24.84], [4.69, 0.45, 37.98], [1.07, 0.44, 36.37], [4.76, 1.82, 36.67], [6.89, 1.82, 36.79], [2.56, 1.82, 36.76], [4.71, 0.45, 35.16], [1.0, 0.45, 34.54], [4.68, 0.45, 33.01], [1.02, 1.82, 32.95], [3.08, 1.82, 33.07], [6.28, 1.82, 33.05], [1.02, 0.45, 31.46], [4.68, 0.45, 30.99], [0.99, 0.5, 29.46], [4.63, 1.86, 29.47], [6.71, 1.82, 29.44], [2.61, 1.82, 29.52], [4.6, 0.45, 27.94], [1.16, 0.44, 27.5], [4.79, 0.54, 26.01], [1.12, 1.82, 25.93], [3.12, 1.82, 25.86], [6.38, 1.82, 26.24], [0.77, 0.38, 24.49]], "relaxed_positions_A": [[3.66, 3.66, 7.01], [1.83, 1.83, 6.82], [1.83, 1.83, 9.43], [7.33, 3.66, 9.51], [0.0, 0.0, 12.08], [1.83, 1.83, 12.08], [1.83, 1.83, 14.67], [3.66, 0.0, 14.67], [0.0, 0.0, 17.26], [1.83, 1.83, 17.26], [1.83, 1.83, 19.83], [7.24, 0.0, 19.95], [0.16, -0.01, 22.67], [1.84, 1.83, 22.21], [3.66, 7.32, 7.01], [1.83, 5.49, 6.82], [1.83, 5.49, 9.43], [7.33, 7.32, 9.51], [0.0, 3.66, 12.08], [1.83, 5.49, 12.08], [1.83, 5.49, 14.67], [3.66, 3.66, 14.67], [0.0, 3.66, 17.26], [1.83, 5.49, 17.26], [1.79, 5.53, 19.9], [7.24, 3.66, 19.95], [0.16, 3.68, 22.67], [1.85, 5.53, 22.33], [3.66, 10.99, 7.01], [1.83, 9.15, 6.82], [1.83, 9.16, 9.43], [7.33, 10.99, 9.51], [0.0, 7.33, 12.08], [1.83, 9.16, 12.08], [1.83, 9.16, 14.67], [3.66, 7.33, 14.67], [0.0, 7.33, 17.26], [1.83, 9.16, 17.26], [1.79, 9.12, 19.9], [7.28, 7.33, 19.82], [0.05, 7.32, 23.41], [1.85, 9.12, 22.33], [7.32, 3.66, 7.01], [5.49, 1.83, 6.82], [5.49, 1.83, 9.43], [3.66, 3.66, 9.51], [3.66, 0.0, 12.08], [5.49, 1.83, 12.08], [5.49, 1.83, 14.67], [7.33, 0.0, 14.67], [3.66, 0.0, 17.26], [5.49, 1.83, 17.26], [5.49, 1.83, 19.75], [3.74, 10.97, 19.88], [3.54, 10.98, 22.48], [5.11, 1.83, 23.45], [7.32, 7.32, 7.01], [5.49, 5.49, 6.82], [5.49, 5.49, 9.43], [3.66, 7.32, 9.51], [3.66, 3.66, 12.08], [5.49, 5.49, 12.08], [5.49, 5.49, 14.67], [7.33, 3.66, 14.67], [3.66, 3.66, 17.26], [5.49, 5.49, 17.26], [5.53, 5.52, 19.77], [3.74, 3.68, 19.88], [3.54, 3.68, 22.48], [5.34, 5.5, 23.19], [7.32, 10.99, 7.01], [5.49, 9.15, 6.82], [5.49, 9.16, 9.43], [3.66, 10.99, 9.51], [3.66, 7.33, 12.08], [5.49, 9.16, 12.08], [5.49, 9.16, 14.67], [7.33, 7.33, 14.67], [3.66, 7.33, 17.26], [5.49, 9.16, 17.26], [5.53, 9.13, 19.77], [3.74, 7.33, 19.87], [3.62, 7.33, 22.42], [5.34, 9.15, 23.19], [4.66, 3.2, 38.01], [1.04, 3.19, 36.4], [4.73, 4.57, 36.7], [6.86, 4.57, 36.82], [2.53, 4.57, 36.79], [4.68, 3.2, 35.2], [0.97, 3.2, 34.57], [4.65, 3.21, 33.05], [0.99, 4.58, 32.98], [3.05, 4.57, 33.1], [6.25, 4.58, 33.09], [0.99, 3.2, 31.49], [4.65, 3.2, 31.03], [0.98, 3.19, 29.51], [4.63, 4.59, 29.48], [6.72, 4.59, 29.44], [2.58, 4.59, 29.52], [4.56, 3.2, 27.94], [1.12, 3.21, 27.52], [4.69, 3.05, 25.99], [1.04, 4.46, 26.0], [3.11, 4.62, 25.81], [6.31, 4.53, 26.14], [0.77, 3.29, 24.5], [4.66, 5.95, 38.01], [1.04, 5.94, 36.4], [4.73, 7.32, 36.7], [6.86, 7.32, 36.82], [2.53, 7.32, 36.79], [4.68, 5.95, 35.2], [0.97, 5.95, 34.57], [4.65, 5.95, 33.05], [0.99, 7.32, 32.98], [3.05, 7.32, 33.1], [6.25, 7.32, 33.09], [0.99, 5.95, 31.49], [4.65, 5.95, 31.03], [0.98, 5.96, 29.51], [4.64, 7.33, 29.46], [6.7, 7.32, 29.43], [2.6, 7.32, 29.47], [4.6, 5.93, 27.84], [1.12, 5.98, 27.47], [4.81, 5.74, 25.91], [1.59, 7.32, 26.12], [3.42, 7.32, 25.6], [5.93, 7.32, 25.78], [0.83, 6.1, 24.89], [4.66, 8.7, 38.01], [1.04, 8.69, 36.4], [4.73, 10.07, 36.7], [6.86, 10.07, 36.82], [2.53, 10.07, 36.79], [4.68, 8.7, 35.2], [0.97, 8.7, 34.57], [4.65, 8.7, 33.05], [0.99, 10.07, 32.98], [3.05, 10.07, 33.1], [6.25, 10.07, 33.09], [0.99, 8.7, 31.49], [4.65, 8.7, 31.03], [0.98, 8.69, 29.51], [4.62, 10.06, 29.48], [6.71, 10.06, 29.44], [2.58, 10.06, 29.52], [4.6, 8.72, 27.84], [1.12, 8.67, 27.47], [4.81, 8.9, 25.91], [1.04, 10.19, 26.0], [3.11, 10.03, 25.81], [6.31, 10.12, 26.14], [0.83, 8.55, 24.89], [4.66, 0.45, 38.01], [1.04, 0.45, 36.4], [4.73, 1.83, 36.7], [6.86, 1.82, 36.82], [2.53, 1.82, 36.79], [4.68, 0.46, 35.2], [0.97, 0.46, 34.57], [4.65, 0.46, 33.05], [0.99, 1.83, 32.98], [3.05, 1.83, 33.1], [6.25, 1.83, 33.09], [0.99, 0.46, 31.49], [4.65, 0.46, 31.03], [0.98, 0.47, 29.51], [4.63, 1.83, 29.5], [6.71, 1.83, 29.46], [2.59, 1.83, 29.54], [4.56, 0.46, 27.94], [1.12, 0.45, 27.52], [4.69, 0.61, 26.0], [1.0, 1.83, 25.96], [3.03, 1.83, 25.85], [6.32, 1.83, 26.2], [0.77, 0.37, 24.5]], "largest_force_eV_per_A": 0.07}, "run_times": ["structure search with the learned potential PET-MAD and D3 (180 atoms): 430 s on 16 vCPUs (AMD EPYC).", "r²SCAN+rVV10 potentials and edges of a bulk crystal in our DFT code (2 atoms): 3 s on 16 vCPUs (AMD EPYC).", "HSE06 band edges of a bulk crystal in our DFT code (2 atoms): 4 s on 16 vCPUs (AMD EPYC).", "r²SCAN+rVV10 relaxation of a slab in our DFT code, 3 runs (84 to 180 atoms): 41 to 1,150 s each on 16 vCPUs (AMD EPYC, Intel Xeon).", "r²SCAN+rVV10 single point of a slab in our DFT code, 3 runs (84 to 180 atoms): 60 to 827 s each on 16 vCPUs (AMD EPYC, Intel Xeon)."]}